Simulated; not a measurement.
{"property": "how strain changes a point defect's energies", "host": "zinc-blende GaP", "formula": "GaP", "defect": "Mg on a site of Ga paired with N on a site of P", "symbol": "Mg_Ga–N_P", "method": "Plane-wave PAW DFT, in a supercell of 256 sites with one k-point away from Γ, Gaussian smearing of 0.01 eV and no symmetry, at 0 K and without vibrations, dispersion or spin–orbit coupling. Each charge starts from its own lowest site, structure and spin, which a search of many sites, rebonded shapes and random moves had found in r²SCAN and HSE06, without strain and with an older build. HSE06 relaxed the atoms to 0.005 eV/Å without strain, and to 0.01 at each strain of the series. DD-r²SCAN and r²SCAN each moved the atoms again, without strain. Each method has its own lattice and elastic constants, and its cutoff's middle is 510 eV in HSE06, 570 eV in DD-r²SCAN and 570 eV in r²SCAN. DD-r²SCAN is a dielectric-dependent global hybrid on r²SCAN, whose 10.7% of exact exchange is the inverse of r²SCAN's optical permittivity. G₀W₀ gives only the slope of the host's gap, on r²SCAN's orbitals and lattice and among 6×6×6 k-points. Each relaxed cell was searched for lower electronic states. A strained one starts from the unstrained structure and magnetic order, so another form may come lower under strain. Dipoles come from the stress less the perfect supercell's, averaged over the defect's own symmetry. Charged formation energies have Kumagai and Oba's correction, with r²SCAN's static permittivity and its slope in the strain. Their dipoles take the band edge's own slope, in place of the program's estimated offset.", "known_error": "Against measurements, and as a share of their mean size, HSE06 missed the volumes of 12 dopants in Si, Ge, GaAs and diamond by 20% on average, the pressure shifts of 16 levels in Si, Ge, GaAs and InP by 19%, and the traceless dipoles of 6 defects in Si and diamond by 26%, with every clear sign right. Most of those levels' shifts are largely the band's own. No other host was checked, and so no oxide or nitride.", "definitions": "Strain and stress are positive in tension. The conventional cell's a lies along x and its b in the plane of x and y, and tensors are listed as xx, yy, zz, yz, xz and xy. The elastic dipole is minus the formation energy's slope in the strain, with the atoms' chemical potentials fixed. The relaxation volume is that energy's slope in the pressure, where 1 Å³ is 6.24 meV/GPa. It's the crystal's change of volume at a fixed number of sites. An atom's listed neighbours are only its nearest, and may leave out bonds that are over about a tenth longer. A charged defect's values depend on where its electrons go, and have the Fermi level tied to the valence band's top unless they name the conduction band. Where a strain splits either edge, dipoles and slopes take its mean, while the series takes the highest valence state and the lowest conduction one. Under biaxial strain the crystal is a film on the named plane with a free face, and under uniaxial stress a bar along the named direction with free sides, both by linear elasticity. Slopes are for the printed orientation under each equivalent plane or direction. The series takes at each sign the one that lowers the energy most, as if the defect could turn.", "notes": [], "host_crystal": {"space_group": "F-43m", "a_b_c_Å": {"HSE06": [5.465, 5.465, 5.465], "DD-r²SCAN": [5.444, 5.444, 5.444], "r²SCAN": [5.452, 5.452, 5.452]}, "volume_per_atom_Å3": {"HSE06": 20.4, "DD-r²SCAN": 20.17, "r²SCAN": 20.26}, "bulk_modulus_GPa": {"HSE06": 88, "DD-r²SCAN": 91, "r²SCAN": 88}, "elastic_constants_in_HSE06_GPa": {"C11": 142, "C12": 61, "C44": 72}, "band_gap_eV": {"HSE06": 2.27, "DD-r²SCAN": 2.35, "r²SCAN": 1.85}, "gap_under_pressure_meV_per_GPa": {"HSE06": -19.7, "DD-r²SCAN": -18.0, "r²SCAN": -19.1, "G₀W₀": -13.3}, "dipole_to_add_per_unit_charge_for_the_conduction_band_in_HSE06_eV": [-1.7, -1.7, -1.7, 0.0, 0.0, 0.0]}, "states": [{"charge": -1, "net_spin_μB": 0, "structure_in_HSE06": {"point_group_within_0.04_Å": "3m", "in_words": "One Mg has 1 N at 2.12 Å and 3 P at 2.53 Å, and lies 0.44 Å from a site of Ga, which in the perfect crystal has 4 neighbours at a mean 2.37 Å. One N has 3 Ga at 2.00 Å and 1 Mg at 2.12 Å, and lies 0.19 Å from a site of P, which in the perfect crystal has 4 neighbours at a mean 2.37 Å. The host's other largest moves are Ga by 0.31 Å, Ga by 0.31 Å and Ga by 0.31 Å.", "nearest_atoms_Å": ["Mg -0.61 0.61 -0.61", "N 0.61 -0.61 0.61", "Ga -0.63 -1.72 1.72", "Ga 1.72 0.63 1.72", "Ga 1.72 -1.72 -0.63", "P -2.21 -0.52 -2.21", "P 0.52 2.21 -2.21", "P -2.21 2.21 0.52"]}, "Bader_charges_and_volumes_in_HSE06": "Mg +1.63 e and 6.5 Å³; N -1.71 e and 18.1 Å³; the perfect host's Ga +0.97 e and 14.6 Å³; the perfect host's P -0.97 e and 26.2 Å³", "elastic_dipole_eV": {"HSE06": [-9.1, -9.1, -9.1, -0.9, 0.9, -0.9], "DD-r²SCAN": [-9.0, -9.0, -9.0, -0.9, 0.9, -0.9], "r²SCAN": [-8.7, -8.7, -8.7, -0.9, 0.9, -0.9]}, "relaxation_volume_Å3": {"HSE06": -16.6, "DD-r²SCAN": -15.9, "r²SCAN": -15.9}, "relaxation_volume_with_the_Fermi_level_at_the_conduction_band_Å3": {"HSE06": -13.5, "DD-r²SCAN": -13.0, "r²SCAN": -12.9}, "slopes_of_the_formation_energy": {"meV_per_%_of_biaxial_strain": {"(0 0 1), (0 1 0), (1 0 0)": {"HSE06": 104, "DD-r²SCAN": 103, "r²SCAN": 100}}, "meV_per_%_of_strain_under_uniaxial_stress": {"[1 1 0], [1 0 -1], [0 1 1]": {"HSE06": 60, "DD-r²SCAN": 60, "r²SCAN": 58}, "[1 -1 0], [0 1 -1], [1 0 1]": {"HSE06": 41, "DD-r²SCAN": 41, "r²SCAN": 40}}}}], "agreement_of_the_methods": "Each of the defect's volumes and slopes has 3 methods. Of the 5 that aren't close to zero, they agree on every sign, and their range is a median 4% of the largest size.", "series_in_HSE06": {"hydrostatic_pressure": {"volume_change_%": [-1.5, 0.0, 1.5], "pressure_GPa": [1.36, 0.0, -1.27], "band_gap_eV": [2.246, 2.271, 2.295], "charge_-1": {"change_in_formation_energy_meV": [-140, 0, 132], "mean_distance_from_Mg_to_its_1_nearest_N_Å": [2.107, 2.121, 2.135], "mean_distance_from_N_to_its_3_nearest_Ga_Å": [1.989, 1.998, 2.007]}}, "biaxial_strain_on_(0 0 1)_unless_another_is_named": {"strain_%": [-2.0, -1.0, 0.0, 1.0, 2.0], "stress_GPa": [-3.21, -1.55, 0.0, 1.46, 2.82], "volume_change_per_unit_strain": 1.14, "band_gap_eV": [2.047, 2.16, 2.271, 2.114, 1.96], "rise_of_the_valence_top_beyond_its_mean_slope_meV": [82, 39, 0, 71, 138], "what_spin–orbit_coupling_would_add_to_that_rise_meV": [-1, -1, 0, -19, -24], "charge_-1": {"change_in_formation_energy_meV": [-310, -148, 0, 28, 50], "mean_distance_from_Mg_to_its_1_nearest_N_Å": [2.099, 2.11, 2.121, 2.132, 2.143], "mean_distance_from_N_to_its_3_nearest_Ga_Å": [1.984, 1.991, 1.998, 2.005, 2.012]}}, "uniaxial_stress_along_[1 1 0]_unless_another_is_named": {"strain_%": [-1.0, 0.0, 1.0], "stress_GPa": [-1.5, 0.0, 1.44], "volume_change_per_unit_strain": 0.56, "band_gap_eV": [2.176, 2.271, 2.184], "rise_of_the_valence_top_beyond_its_mean_slope_meV": [60, 0, 34], "what_spin–orbit_coupling_would_add_to_that_rise_meV": [-17, 0, -6], "charge_-1": {"direction": ["[1 1 0]", null, "[1 -1 0]"], "change_in_formation_energy_meV": [-123, 0, 5], "mean_distance_from_Mg_to_its_1_nearest_N_Å": [2.118, 2.121, 2.13], "mean_distance_from_N_to_its_3_nearest_Ga_Å": [1.993, 1.998, 2.0]}}}, "run_times": ["HSE06 relaxation and search for lower states of the perfect supercell, in the DFT code (256 atoms): 81 s on one H100.", "HSE06 relaxation and search for lower states, in the DFT code (256 atoms): 90 s on one H100.", "HSE06 relaxations and searches for lower states under strain of the perfect supercell, in the DFT code, 3 runs (256 atoms): 134 to 250 s each on one H200.", "HSE06 relaxations and searches for lower states under strain of the perfect supercell, in the DFT code (256 atoms): 145 s on one H100.", "HSE06 relaxations and searches for lower states under strain, in the DFT code (256 atoms): 671 s on one H100.", "DD-r²SCAN relaxation and search for lower states of the perfect supercell, in the DFT code (256 atoms): 99 s on one H200.", "DD-r²SCAN relaxation and search for lower states, in the DFT code (256 atoms): 110 s on one H100.", "r²SCAN relaxation and search for lower states of the perfect supercell, in the DFT code (256 atoms): 223 s on 32 vCPUs (AMD EPYC).", "r²SCAN relaxation and search for lower states, in the DFT code (256 atoms): 376 s on 32 vCPUs (AMD EPYC 9755)."]}